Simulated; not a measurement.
{"material": "Fm-3m NiSi₂(110) on P4/nmm WO₃(001)", "family": "metals on semiconductors and insulators", "design": {"substrate": "WO3", "film": "NiSi2", "fit": 1}, "method": "One abrupt interface between two stoichiometric slabs in vacuum, at 0 K, with the film strained to the substrate. Indices are on the axes of each space group's standard setting. Each crystal was relaxed beforehand in r²SCAN+rVV10 in VASP. The learned potential PET-MAD ranked its faces and endings, and with D3 chose the arrangement, and but for magnetic metals and some other magnets set the film's thinning and inner displacements and each slab's far face, which DFT holds as they are. r²SCAN+rVV10 in our DFT code (PAW, 480 eV, dipole correction) relaxed up to 6 Å on each side of the interface, and the same atoms of each slab alone, for up to three pairs of endings. The values are those of the pair with the highest work of separation less the cost of its two cuts, which is the potential's less what the bare slabs gain in DFT. Band edges are those of the unstrained bulk crystals in HSE06, plus any spin–orbit shift from r²SCAN in VASP, lined up by the atoms' potentials in each slab's middle, and followed to the interface along any field there.", "check_against_measurements": {"summary": "The barriers were compared with published measurements on 249 pairs, whatever face was measured and with a pair's two barriers related by its measured gap, and were 0.45 eV off for electrons and 0.53 for holes (root mean square), with the largest misses on wide gaps. Their differences between two substrates under one metal beat predicting none, though for electrons only narrowly without the gaps of over 5 eV, but those between two metals on one substrate didn't: they were 0.44 eV off against 0.38, though 70% of those measured at 0.2 eV or more had the right sign. The works were compared with those of 62 pairs, mostly from liquid drops on ceramics or glass and then raised by 28% (the median by which the solid metals' calculated surface energies exceed their liquids' measured surface tensions), and were 0.76 J/m² too high on average, most of all on nitrides, SiC and diamond, and their differences were worse than predicting none (1.04 against 0.54 J/m²). The dipole is unchecked. Where two metals' barriers were calculated to differ by 0.65 eV or more, the measured difference was typically a third of that, so a ranking of metals is the calculation's, and may not hold in real contacts. The 25 electron barriers that were calculated at 0.6 eV or less, with 1.5 eV or more for holes, were 0.5 eV too low on average. About a fifth of the library was added after this comparison: most of its magnets, ordered alloys and semimetals, every crystal of over 24 atoms, and those with Pr, Nd or a noble gas. Eleven electron barriers with those metals, seven of them Cr's, were then 0.77 eV off, or 0.43 without Cr on BN, which was 2.2 eV too low. Three more were stopped unfinished.", "properties": {"electron barrier": {"bar": "missed, with an error in a change of substrate of 0.63 eV, against a bar of 0.40 and 1.31 for predicting no change", "least_change_taken_as_resolved": "0.65 eV"}, "hole barrier": {"bar": "missed, with an error in a change of substrate of 0.80 eV, against a bar of 0.40 and 1.71 for predicting no change", "least_change_taken_as_resolved": "0.8 eV"}}, "failed": {"a barrier's change between two metals on one substrate": "an error of 0.44 eV, against a bar of 0.40 and 0.38 for predicting no change", "work of separation": "an error in a change of 1.04 J/m², against a bar of 0.45 and 0.54 for predicting no change"}}, "known_limit": "Against measurements of liquid metals on crystals with a gap, this method's works of separation did worse than predicting no change. They are those of ideal, clean faces, and can be many times the measured ones, above all on diamond, SiC and nitrides.", "warnings": ["Nothing tests how far the two crystals would react in time, or whether this interface could be grown. Other faces, endings or oxygen contents can give very different values."], "caution": "Some of these results are doubtful; see the notes after them.", "substrate": {"formula": "WO3", "space_group": "P4/nmm", "lattice_lengths_A": [5.302, 5.302, 3.92], "face": "(001)", "cells_in_the_ending": 1, "outer_planes_before_relaxing": "O, WO₄ at 2.0 Å, W at 2.3 Å (the cut goes through a plane of O₂, and leaves it partly filled, with O)", "on_the_relaxed_bare_face": "each element's outermost atom lies at a depth of 0.0 Å for O and 1.7 Å for W", "hse06_gap_eV": 1.66, "r2scan_rvv10_gap_without_spin_orbit_coupling_eV": 0.94, "spin_orbit_coupling_included": true, "bare_ionisation_energy_eV": 8.54, "bare_electron_affinity_eV": 6.88}, "film": {"formula": "NiSi2", "space_group": "Fm-3m", "lattice_lengths_A": [5.375, 5.375, 5.375], "face": "(110)", "cells_in_the_ending": 1, "outer_planes_before_relaxing": "NiSi₂, NiSi₂ at 1.9 Å", "on_the_relaxed_bare_face": "each element's outermost atom lies at a depth of 0.0 Å for Si and 0.1 Å for Ni", "note": "The lattice lengths are the unstrained crystal's, and the bare levels the strained film's.", "bare_work_function_eV": 4.83}, "fit": "4 cells of NiSi₂(110) on 3 of WO₃(001), with [1-10] along [110], in 84.3 Å² and 228 atoms; the film is strained by +4.6% and −1.3% in the plane and −1.1% along its normal", "values": {"electron_barrier_eV": -0.83, "hole_barrier_eV": 2.5, "work_of_separation_J_per_m2": 1.17, "shortest_distance_across_A": 1.62, "interface_dipole_eV": -1.21}, "standard_errors": {"electron_barrier_eV": 0.83, "hole_barrier_eV": 0.83, "interface_dipole_eV": 0.83}, "definitions": {"electron_barrier_eV": "The substrate's conduction edge less the Fermi level.", "hole_barrier_eV": "The Fermi level less the substrate's valence edge.", "work_of_separation_J_per_m2": "The energy to part the interface into two relaxed slabs, with the film still strained.", "shortest_distance_across_A": "The shortest distance between an atom of the substrate and one of the film.", "interface_dipole_eV": "How far joining raises the film's levels against the substrate's, from where a common vacuum level puts them.", "standard_errors": "Rough allowances for tied endings, a field in a slab, charge in r²SCAN's bands or a semimetal's gap on the k-mesh. They aren't statistical, and leave out the method's own error."}, "search": ["the learned potential PET-MAD, with D3's dispersion, relaxed 32 placings, and has a work of separation of 1.17 J/m² for this one", "WO₃ ends, before relaxing and in one cell of its face, in O, WO₄ at 2.0 Å, W at 2.3 Å (the cut goes through a plane of O₂, and leaves it partly filled, with O)", "NiSi₂ ends, before relaxing and in one cell of its face, in NiSi₂, NiSi₂ at 1.9 Å"], "other_endings": [], "bonding": "shortest distance across 1.62 Å (Si–O, the film's atom first); contacts within 1.17 times their covalent radii and 0.7 Å of both atoms' shortest: Si–O 4.7 per nm² at 1.62–1.74 Å", "structure": {"cell_A": [[5.302, 5.302, 0.0], [-10.605, 5.302, 0.0], [0.0, 0.0, 50.4]], "symbols": "O W O O O O W O O W O O O O W O O W O O O O W O O W O O O O W O O W O O O O W O O W O O O O W O O W O O O O W O O W O O O O W O O W O O O O W O O W O O O O W O O W O O O O W O O W O O O O W O O W O O O O W O O W O O O O W O O W O O O O W O O W O O O O W O O W O O O O W O O W O O O O W O Ni Si Si Ni Si Si Ni Si Si Ni Si Si Ni Si Si Ni Si Si Ni Si Si Ni Si Si Ni Si Si Ni Si Si Ni Si Si Ni Si Si Ni Si Si Ni Si Si Ni Si Si Ni Si Si Ni Si Si Ni Si Si Ni Si Si Ni Si Si Ni Si Si Ni Si Si Ni Si Si Ni Si Si Ni Si Si Ni Si Si Ni Si Si Ni Si Si", "substrate_atoms": 144, "positions_from_the_learned_potential_A": [[-5.3, 7.95, 7.09], [-5.3, 7.96, 8.78], [-1.35, 6.6, 9.05], [-3.95, 6.6, 9.05], [-3.96, 9.31, 9.04], [-6.66, 4.0, 9.04], [-2.65, 5.3, 9.47], [-5.31, 7.96, 11.1], [-2.65, 5.3, 11.19], [-5.3, 7.95, 12.85], [-1.33, 6.63, 13.11], [-3.98, 6.63, 13.11], [-3.98, 9.28, 13.11], [-6.63, 3.98, 13.11], [-2.65, 5.3, 13.37], [-5.3, 7.95, 15.02], [-2.65, 5.3, 15.12], [-5.3, 7.95, 16.77], [-1.33, 6.63, 17.03], [-3.98, 6.63, 17.03], [-3.98, 9.28, 17.03], [-6.63, 3.98, 17.03], [-2.65, 5.3, 17.29], [-5.3, 7.95, 18.94], [-2.65, 5.3, 19.04], [-5.3, 7.95, 20.69], [-1.33, 6.63, 20.95], [-3.98, 6.63, 20.95], [-3.98, 9.28, 20.95], [-6.63, 3.98, 20.95], [-2.65, 5.3, 21.21], [-5.3, 7.95, 22.86], [-2.65, 5.3, 22.96], [-5.3, 7.95, 24.61], [-1.33, 6.63, 24.87], [-3.98, 6.63, 24.87], [-3.98, 9.28, 24.87], [-6.63, 3.98, 24.87], [-2.65, 5.3, 24.99], [-5.45, 8.11, 26.78], [-2.58, 5.24, 26.87], [-5.31, 7.99, 28.49], [-1.31, 6.64, 28.82], [-4.03, 6.65, 28.54], [-3.99, 9.27, 28.81], [-6.58, 3.95, 28.54], [-2.68, 5.32, 28.75], [-3.0, 5.64, 30.6], [-0.0, 2.65, 7.09], [0.01, 2.65, 8.78], [-6.66, 6.6, 9.05], [-9.25, 6.6, 9.05], [1.35, 4.01, 9.04], [3.94, 4.0, 9.04], [-7.95, 5.3, 9.47], [-0.0, 2.66, 11.1], [-7.95, 5.3, 11.19], [0.0, 2.65, 12.85], [-6.63, 6.63, 13.11], [1.33, 1.33, 13.11], [1.33, 3.98, 13.11], [-6.63, 9.28, 13.11], [-7.95, 5.3, 13.37], [0.0, 2.65, 15.02], [-7.95, 5.3, 15.12], [0.0, 2.65, 16.77], [-6.63, 6.63, 17.03], [1.33, 1.33, 17.03], [1.33, 3.98, 17.03], [-6.63, 9.28, 17.03], [-7.95, 5.3, 17.29], [0.0, 2.65, 18.94], [-7.95, 5.3, 19.04], [0.0, 2.65, 20.69], [-6.63, 6.63, 20.95], [1.33, 1.33, 20.95], [1.33, 3.98, 20.95], [-6.63, 9.28, 20.95], [-7.95, 5.3, 21.21], [0.0, 2.65, 22.86], [-7.95, 5.3, 22.96], [0.0, 2.65, 24.61], [-6.63, 6.63, 24.87], [1.33, 1.33, 24.87], [1.33, 3.98, 24.87], [-6.63, 9.28, 24.87], [-7.95, 5.3, 24.99], [-0.0, 2.65, 26.92], [-8.01, 5.37, 26.87], [-0.0, 2.65, 28.63], [-6.64, 6.67, 28.82], [1.31, 1.32, 29.0], [1.32, 3.96, 28.98], [3.97, 3.99, 29.05], [-7.92, 5.3, 28.75], [-7.61, 4.96, 30.6], [-0.0, 7.95, 7.09], [-5.3, 2.65, 8.78], [-1.35, 1.3, 9.05], [1.35, 6.6, 9.05], [-3.96, 4.01, 9.04], [-1.36, 4.0, 9.04], [2.66, 5.3, 9.47], [-5.31, 2.66, 11.1], [2.65, 5.3, 11.19], [-0.0, 7.95, 12.85], [-1.33, 1.33, 13.11], [1.33, 6.63, 13.11], [-3.98, 3.98, 13.11], [-1.33, 3.98, 13.11], [2.65, 5.3, 13.37], [-0.0, 7.95, 15.02], [2.65, 5.3, 15.12], [-0.0, 7.95, 16.77], [-1.33, 1.33, 17.03], [1.33, 6.63, 17.03], [-3.98, 3.98, 17.03], [-1.33, 3.98, 17.03], [2.65, 5.3, 17.29], [-0.0, 7.95, 18.94], [2.65, 5.3, 19.04], [-0.0, 7.95, 20.69], [-1.33, 1.33, 20.95], [1.33, 6.63, 20.95], [-3.98, 3.98, 20.95], [-1.33, 3.98, 20.95], [2.65, 5.3, 21.21], [-0.0, 7.95, 22.86], [2.65, 5.3, 22.96], [-0.0, 7.95, 24.61], [-1.33, 1.33, 24.87], [1.33, 6.63, 24.87], [-3.98, 3.98, 24.87], [-1.33, 3.98, 24.87], [2.65, 5.3, 24.93], [0.15, 7.8, 26.78], [2.66, 5.3, 26.95], [0.02, 7.93, 28.49], [-1.32, 1.34, 28.98], [1.33, 6.61, 29.05], [-3.97, 3.93, 28.82], [-1.31, 3.98, 29.0], [2.65, 5.3, 28.75], [2.65, 5.3, 31.04], [-7.29, 7.29, 43.19], [-7.54, 4.9, 43.31], [-5.71, 3.06, 43.31], [-6.63, 3.98, 41.28], [-4.32, 4.32, 41.44], [-6.29, 6.29, 41.44], [-7.29, 7.29, 39.53], [-7.64, 4.98, 39.52], [-5.62, 2.97, 39.52], [-6.63, 3.97, 37.66], [-4.31, 4.31, 37.66], [-6.3, 6.3, 37.66], [-7.24, 7.25, 35.79], [-7.6, 4.94, 35.73], [-5.68, 3.02, 35.75], [-6.65, 4.0, 33.82], [-4.36, 4.28, 33.82], [-6.24, 6.32, 33.82], [-7.43, 7.45, 32.3], [-7.85, 5.2, 32.17], [-5.45, 2.8, 31.92], [-3.31, 3.32, 43.19], [1.73, 6.22, 43.31], [3.57, 4.39, 43.31], [2.65, 5.3, 41.28], [-0.34, 0.34, 41.44], [-2.31, 2.31, 41.44], [-3.32, 3.31, 39.53], [1.64, 6.31, 39.52], [3.66, 4.29, 39.52], [2.65, 5.3, 37.66], [-0.33, 0.33, 37.66], [-2.32, 2.32, 37.66], [-3.37, 3.35, 35.79], [1.6, 6.35, 35.84], [3.69, 4.26, 35.84], [2.65, 5.3, 34.09], [-0.39, 0.42, 34.04], [-2.24, 2.27, 34.04], [-3.18, 3.16, 32.29], [1.7, 6.25, 32.13], [3.6, 4.36, 32.13], [-4.64, 9.94, 43.19], [-4.89, 7.55, 43.31], [-3.06, 5.71, 43.31], [-3.98, 6.63, 41.28], [-1.67, 6.97, 41.44], [-3.64, 8.94, 41.44], [-4.64, 9.94, 39.53], [-4.99, 7.64, 39.52], [-2.97, 5.62, 39.52], [-3.98, 6.63, 37.66], [-1.66, 6.96, 37.66], [-3.65, 8.95, 37.66], [-4.61, 9.89, 35.79], [-4.93, 7.58, 35.75], [-3.01, 5.66, 35.74], [-3.95, 6.6, 33.82], [-1.63, 7.01, 33.82], [-3.67, 8.89, 33.82], [-4.8, 10.08, 32.3], [-5.16, 7.81, 31.92], [-2.76, 5.41, 32.18], [-0.66, 5.97, 43.19], [-0.92, 3.57, 43.31], [0.92, 1.74, 43.31], [-0.0, 2.65, 41.28], [2.31, 2.99, 41.44], [0.34, 4.96, 41.44], [-0.67, 5.96, 39.53], [-1.01, 3.66, 39.52], [1.01, 1.64, 39.52], [-0.0, 2.65, 37.66], [2.32, 2.98, 37.66], [0.33, 4.97, 37.66], [-0.7, 6.01, 35.79], [-1.06, 3.71, 35.87], [1.06, 1.59, 35.87], [-0.0, 2.65, 34.18], [2.23, 3.04, 34.04], [0.38, 4.89, 34.04], [-0.51, 5.83, 32.29], [-0.88, 3.54, 32.1], [0.88, 1.77, 32.1]], "relaxed_positions_A": [[-5.3, 7.95, 7.09], [-5.3, 7.96, 8.78], [-1.35, 6.6, 9.05], [-3.95, 6.6, 9.05], [-3.96, 9.31, 9.04], [-6.66, 4.0, 9.04], [-2.65, 5.3, 9.47], [-5.31, 7.96, 11.1], [-2.65, 5.3, 11.19], [-5.3, 7.95, 12.85], [-1.33, 6.63, 13.11], [-3.98, 6.63, 13.11], [-3.98, 9.28, 13.11], [-6.63, 3.98, 13.11], [-2.65, 5.3, 13.37], [-5.3, 7.95, 15.02], [-2.65, 5.3, 15.12], [-5.3, 7.95, 16.77], [-1.33, 6.63, 17.03], [-3.98, 6.63, 17.03], [-3.98, 9.28, 17.03], [-6.63, 3.98, 17.03], [-2.65, 5.3, 17.29], [-5.3, 7.95, 18.94], [-2.65, 5.3, 19.04], [-5.3, 7.95, 20.69], [-1.33, 6.63, 20.95], [-3.98, 6.63, 20.95], [-3.98, 9.28, 20.95], [-6.63, 3.98, 20.95], [-2.65, 5.3, 21.21], [-5.3, 7.95, 22.86], [-2.65, 5.3, 22.96], [-5.3, 7.95, 24.61], [-1.33, 6.63, 24.87], [-3.98, 6.63, 24.87], [-3.98, 9.28, 24.87], [-6.63, 3.98, 24.87], [-2.65, 5.3, 25.05], [-5.43, 8.09, 26.77], [-2.6, 5.25, 26.88], [-5.32, 7.97, 28.49], [-1.31, 6.65, 28.84], [-4.02, 6.65, 28.56], [-3.99, 9.26, 28.84], [-6.59, 3.95, 28.57], [-2.68, 5.33, 28.82], [-2.96, 5.61, 30.65], [-0.0, 2.65, 7.09], [0.01, 2.65, 8.78], [-6.66, 6.6, 9.05], [-9.25, 6.6, 9.05], [1.35, 4.01, 9.04], [3.94, 4.0, 9.04], [-7.95, 5.3, 9.47], [-0.0, 2.66, 11.1], [-7.95, 5.3, 11.19], [0.0, 2.65, 12.85], [-6.63, 6.63, 13.11], [1.33, 1.33, 13.11], [1.33, 3.98, 13.11], [-6.63, 9.28, 13.11], [-7.95, 5.3, 13.37], [0.0, 2.65, 15.02], [-7.95, 5.3, 15.12], [0.0, 2.65, 16.77], [-6.63, 6.63, 17.03], [1.33, 1.33, 17.03], [1.33, 3.98, 17.03], [-6.63, 9.28, 17.03], [-7.95, 5.3, 17.29], [0.0, 2.65, 18.94], [-7.95, 5.3, 19.04], [0.0, 2.65, 20.69], [-6.63, 6.63, 20.95], [1.33, 1.33, 20.95], [1.33, 3.98, 20.95], [-6.63, 9.28, 20.95], [-7.95, 5.3, 21.21], [0.0, 2.65, 22.86], [-7.95, 5.3, 22.96], [0.0, 2.65, 24.61], [-6.63, 6.63, 24.87], [1.33, 1.33, 24.87], [1.33, 3.98, 24.87], [-6.63, 9.28, 24.87], [-7.95, 5.3, 25.05], [-0.0, 2.65, 26.86], [-8.01, 5.36, 26.88], [0.0, 2.65, 28.58], [-6.63, 6.66, 28.84], [1.31, 1.32, 28.95], [1.32, 3.95, 28.97], [3.98, 3.99, 29.02], [-7.93, 5.28, 28.82], [-7.64, 5.0, 30.65], [-0.0, 7.95, 7.09], [-5.3, 2.65, 8.78], [-1.35, 1.3, 9.05], [1.35, 6.6, 9.05], [-3.96, 4.01, 9.04], [-1.36, 4.0, 9.04], [2.66, 5.3, 9.47], [-5.31, 2.66, 11.1], [2.65, 5.3, 11.19], [0.0, 7.95, 12.85], [-1.33, 1.33, 13.11], [1.33, 6.63, 13.11], [-3.98, 3.98, 13.11], [-1.33, 3.98, 13.11], [2.65, 5.3, 13.37], [0.0, 7.95, 15.02], [2.65, 5.3, 15.12], [0.0, 7.95, 16.77], [-1.33, 1.33, 17.03], [1.33, 6.63, 17.03], [-3.98, 3.98, 17.03], [-1.33, 3.98, 17.03], [2.65, 5.3, 17.29], [0.0, 7.95, 18.94], [2.65, 5.3, 19.04], [0.0, 7.95, 20.69], [-1.33, 1.33, 20.95], [1.33, 6.63, 20.95], [-3.98, 3.98, 20.95], [-1.33, 3.98, 20.95], [2.65, 5.3, 21.21], [0.0, 7.95, 22.86], [2.65, 5.3, 22.96], [0.0, 7.95, 24.61], [-1.33, 1.33, 24.87], [1.33, 6.63, 24.87], [-3.98, 3.98, 24.87], [-1.33, 3.98, 24.87], [2.65, 5.3, 24.98], [0.13, 7.82, 26.77], [2.65, 5.3, 26.95], [0.02, 7.94, 28.49], [-1.33, 1.35, 28.97], [1.32, 6.61, 29.02], [-3.98, 3.94, 28.84], [-1.31, 3.98, 28.95], [2.65, 5.3, 28.77], [2.65, 5.3, 31.0], [-7.29, 7.29, 43.18], [-7.54, 4.9, 43.3], [-5.71, 3.06, 43.3], [-6.63, 3.98, 41.27], [-4.32, 4.32, 41.44], [-6.29, 6.29, 41.43], [-7.29, 7.29, 39.52], [-7.64, 4.99, 39.51], [-5.62, 2.97, 39.51], [-6.63, 3.98, 37.65], [-4.31, 4.31, 37.65], [-6.3, 6.3, 37.65], [-7.25, 7.26, 35.78], [-7.6, 4.95, 35.74], [-5.67, 3.02, 35.75], [-6.65, 4.0, 33.85], [-4.36, 4.28, 33.83], [-6.25, 6.32, 33.83], [-7.42, 7.44, 32.26], [-7.86, 5.2, 32.25], [-5.47, 2.81, 31.95], [-3.31, 3.32, 43.18], [1.74, 6.22, 43.3], [3.57, 4.39, 43.3], [2.65, 5.3, 41.27], [-0.34, 0.34, 41.44], [-2.31, 2.31, 41.43], [-3.31, 3.31, 39.52], [1.64, 6.31, 39.51], [3.66, 4.29, 39.51], [2.65, 5.3, 37.65], [-0.33, 0.33, 37.65], [-2.32, 2.32, 37.65], [-3.36, 3.34, 35.78], [1.62, 6.33, 35.82], [3.68, 4.28, 35.82], [2.65, 5.3, 34.05], [-0.39, 0.4, 34.01], [-2.25, 2.27, 34.01], [-3.19, 3.16, 32.26], [1.7, 6.25, 32.11], [3.6, 4.35, 32.11], [-4.64, 9.94, 43.18], [-4.89, 7.55, 43.3], [-3.06, 5.71, 43.3], [-3.98, 6.63, 41.27], [-1.67, 6.97, 41.44], [-3.64, 8.94, 41.43], [-4.64, 9.94, 39.52], [-4.99, 7.64, 39.51], [-2.97, 5.62, 39.51], [-3.98, 6.63, 37.65], [-1.66, 6.96, 37.65], [-3.65, 8.95, 37.65], [-4.61, 9.9, 35.78], [-4.94, 7.59, 35.75], [-3.0, 5.66, 35.74], [-3.96, 6.6, 33.85], [-1.64, 7.01, 33.82], [-3.67, 8.9, 33.82], [-4.79, 10.07, 32.26], [-5.14, 7.79, 31.95], [-2.75, 5.4, 32.25], [-0.66, 5.97, 43.18], [-0.91, 3.57, 43.3], [0.92, 1.74, 43.3], [-0.0, 2.65, 41.27], [2.31, 2.99, 41.44], [0.34, 4.96, 41.43], [-0.66, 5.96, 39.52], [-1.01, 3.66, 39.51], [1.01, 1.64, 39.51], [-0.0, 2.65, 37.65], [2.32, 2.98, 37.65], [0.33, 4.97, 37.65], [-0.69, 6.01, 35.78], [-1.05, 3.7, 35.84], [1.05, 1.6, 35.84], [-0.0, 2.65, 34.12], [2.25, 3.03, 34.01], [0.39, 4.9, 34.01], [-0.52, 5.84, 32.26], [-0.9, 3.54, 32.09], [0.9, 1.76, 32.09]], "largest_force_eV_per_A": 0.037}, "notes_on_the_results": {"warnings": ["Alone, the slab of WO₃ carries a field, by which its bare levels were moved 0.13 eV.", "WO₃'s bare levels, and so the dipole, are those of its partly filled plane, and may be far from a real surface's. So may the line-up, where the crystals hardly bond.", "The Fermi level has reached r²SCAN's own conduction band, whose carriers hold it back, so the barriers are less sure. The edges are read just behind the relaxed atoms.", "A negative barrier's size isn't reliable, since the edges were corrected after the charge had settled, and the k-mesh misses the band's extremum. It means that there is little or no barrier, and that the other is about the gap."]}, "run_times": ["structure search with the learned potential PET-MAD and D3 (228 atoms): 775 s on 16 vCPUs (AMD EPYC).", "r²SCAN+rVV10 potentials and edges of a bulk crystal in our DFT code (8 atoms): 8 s on 16 vCPUs (Intel Xeon).", "HSE06 band edges of a bulk crystal in our DFT code (8 atoms): 5 s on 16 vCPUs (AMD EPYC).", "r²SCAN+rVV10 relaxation of a slab in our DFT code, 3 runs (84 to 228 atoms): 76 to 508 s each on 16 vCPUs (AMD EPYC).", "r²SCAN+rVV10 single point of a slab in our DFT code, 2 runs (144 to 228 atoms): 103 to 606 s each on 60 vCPUs (AMD EPYC, Intel Xeon).", "r²SCAN+rVV10 single point of a slab in our DFT code (84 atoms): 115 s on 16 vCPUs (AMD EPYC)."]}